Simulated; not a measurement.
{"title": "Diffusion of Be through W₂C, as an interstitial", "series": ["Be in conducting carbides, between the sites", "Guests in W₂C, between the sites"], "method": "Plane-wave PAW DFT in our DFT code, in a neutral periodic cell of the ideal crystal, of fixed size, at 0 K, with no zero-point energy or spin–orbit coupling. The learned potential PET-OMat-S 1.0 proposed starting structures, and gives none of the values. r²SCAN relaxed them with quicker settings: a 2×2×2 k-mesh, a smearing of 0.2 eV, coarser grids, larger cores for a host's late metals, and plane waves that fade out around 390 eV. r²SCAN's energies are single points at those structures, on a 6×6×6 mesh (interpolated from a coarser one) with that cutoff at 390 eV and a search for lower electronic and magnetic states, and are extrapolated from a smearing of 0.1 eV to none. PBEsol, RPBE and optB86b-vdW gave single points on the coarse mesh, with spin only where r²SCAN has moments and with those structures stretched to each one's own lattice, and take r²SCAN's correction for the mesh.", "search": "The potential found 14 forms and tried 70 paths between them. r²SCAN then made 16 relaxations, screened the saddles that could matter by single points, and made 2 climbing-image elastic bands, from bent starts. No saddle's vibrations were calculated. The search lets the guest push out a host atom that stays near, but adds no other defect to the ideal crystal. This is diffusion through the perfect lattice, while in a real film grain boundaries are often much faster.", "definitions": "The migration barrier is the highest saddle of the lowest path found on which the guest can travel without end, over the defect's lowest form. The highest saddle over the guest's own element is the solution energy plus the barrier. The guest comes from hexagonal close-packed Be. The host's formation energy takes its carbon from diamond. A relaxation volume is by how much the defect would swell the crystal at a fixed shape (which the bulk modulus also assumes), and directions are on the conventional cell's three axes.", "known_errors": "Interstitials' barriers in compounds haven't been checked against measurements. In tests, a final mesh 1.6 times as dense moved 9 barriers by 0.01 eV on average (0.4% of their size, and 0.03 eV at most), and 21 vacancies' formation energies by 0.03 eV on average (1.4% of their size, and 0.13 eV at most). Cells of twice the size moved 14 barriers by 0.09 eV on average (3.0% of their size, and 0.39 eV at most), and 12 vacancies' formation energies by 0.07 eV on average (2.3% of their size, and 0.29 eV at most). VASP in our DFT code's place moved 7 barriers by 0.01 eV on average (0.3% of their size, and 0.02 eV at most), and 4 vacancies' formation energies by 0.01 eV on average (0.3% of their size, and 0.02 eV at most). The search can miss a lower path or form. Of 53 routes that a test searched again, twice as hard and with other potentials, 4 ended with a saddle or a resting form over 0.1 eV lower, and 2 with one that much higher, by up to 23% of the barrier. ", "host": {"name": "W₂C", "structure": "ε-Fe₂N type, a hexagonal metal with half its octahedral holes filled", "space_group": "P-31m (162)", "r²SCAN lattice constants, Å": [5.226, 5.226, 4.745], "r²SCAN bulk modulus, GPa": 352, "supercell": "108 sites, at least 11.48 Å from their images", "formation energy, eV per atom": {"r²SCAN": -0.03, "PBEsol": -0.08, "RPBE": -0.05, "optB86b-vdW": -0.07}, "r²SCAN mean Bader charges, e": {"W": 0.89, "C": -1.78}, "r²SCAN chemical potentials, in eV from the pure elements'": {"W-rich": {"W": 0.0, "C": -0.08}, "C-rich": {"W": -0.04, "C": 0.0}}}, "values": {"migration barrier, eV": {"r²SCAN": 2.11, "PBEsol": 2.13, "RPBE": 2.02, "optB86b-vdW": 2.03}, "solution energy, eV": {"r²SCAN": 1.68, "PBEsol": 1.66, "RPBE": 1.68, "optB86b-vdW": 1.59}, "highest saddle over the guest's own element, eV": {"r²SCAN": 3.79, "PBEsol": 3.79, "RPBE": 3.7, "optB86b-vdW": 3.62}, "directions": "That barrier is for travel within the (0 0 1) plane or any equivalent.", "migration barrier in all three dimensions, eV": {"r²SCAN": 2.65, "PBEsol": 2.72, "RPBE": 2.56, "optB86b-vdW": 2.63}, "agreement": "r²SCAN, PBEsol, RPBE and optB86b-vdW put the migration barrier from 2.02 to 2.13 eV, a spread of 5% of r²SCAN's value."}, "rates": {"about": "Each is log₁₀ of a rate in s⁻¹, as ν exp(−E/kT) with that functional's energy. ν is 11 THz, the frequency in a sine-shaped well of the limiting hop's r²SCAN height, length and mass. That leaves out the entropy and the number of equivalent hops, which can add two or more decades, and an error of 0.1 eV is 0.75 decades at 400 °C.", "one interstitial's passages over the highest saddle": {"100 °C": {"r²SCAN": -15.4, "PBEsol": -15.7, "RPBE": -14.2, "optB86b-vdW": -14.4}, "400 °C": {"r²SCAN": -2.7, "PBEsol": -2.9, "RPBE": -2.1, "optB86b-vdW": -2.2}, "800 °C": {"r²SCAN": 3.2, "PBEsol": 3.1, "RPBE": 3.6, "optB86b-vdW": 3.5}}}, "the lowest form, in r²SCAN": {"form": "The guest lies off the sites, 1.97 Å from the nearest.", "guest's nearest atoms' distances, Å": {"C": [1.84], "W": [2.24, 2.24, 2.24, 2.33, 2.33, 2.33]}, "guest's Bader charge, e": 1.15, "guest's Bader volume, Å³": 2.9, "guest's moment, μB": 0.0, "relaxation volume, Å³": 6.2, "atoms around the guest (x y z from it, Å)": "C 0.00 0.00 1.84; W 1.00 -1.73 1.02; W 1.00 1.73 1.02; W -2.00 0.00 1.02; W -0.90 1.56 -1.49; W -0.90 -1.56 -1.49; W 1.80 0.00 -1.49; C 0.00 0.00 -2.62; C 0.00 -3.04 -0.27; C 2.63 -1.52 -0.27; C -2.63 1.52 -0.27; C -2.63 -1.52 -0.27; C 2.63 1.52 -0.27; C 0.00 3.04 -0.27"}, "the highest saddle, in r²SCAN": {"on a hop in which": "the guest moves 3.02 Å", "guest's nearest atoms' distances, Å": {"W": [2.05, 2.05, 2.53, 2.53, 2.53, 2.53], "C": [2.66, 2.66]}, "guest's Bader charge, e": 1.15, "guest's Bader volume, Å³": 3.2, "guest's moment, μB": 0.0, "relaxation volume, Å³": 9.1, "atoms around the guest (x y z from it, Å)": "W 0.64 -1.10 1.60; W -0.64 1.11 -1.60; W 0.42 2.19 1.19; W -2.11 0.73 1.19; W -0.42 -2.19 -1.20; W 2.11 -0.73 -1.20; C 1.33 -2.30 -0.01; C -1.33 2.30 0.01; C -1.28 -0.80 2.47; C 1.34 0.71 2.47; C 1.28 0.81 -2.47; C -1.34 -0.71 -2.47; W 3.01 0.75 1.20; W -2.16 -2.23 1.20; W 2.16 2.23 -1.20; W -3.01 -0.75 -1.20"}, "path": {"about": "Energies here are r²SCAN's with the quicker settings, over form A, which is the lowest with the final ones. These hops can be repeated without end, and each round advances the guest by 2.61 Å along [1 0 0] on average.", "forms": {"A": {"energy, eV": 0.0, "form": "The guest lies off the sites, 1.97 Å from the nearest."}, "B": {"energy, eV": 0.07, "form": "The guest lies off the sites, 1.96 Å from the nearest."}}, "hops": [{"from": "B", "to": "B", "in which": "the guest moves 3.02 Å", "top, eV": 2.12}]}, "run_times": ["r²SCAN relaxation of the perfect supercell, in our DFT code (108 atoms): 67 s on 16 vCPUs (AMD EPYC).", "r²SCAN single points at the full cutoff, on the fine mesh with a search for lower electronic states, and on the coarse mesh, in our DFT code (108 atoms): 390 s on 32 vCPUs (AMD EPYC).", "single points in PBEsol, RPBE, optB86b-vdW, in our DFT code (108 atoms): 149 s on 8 vCPUs (AMD EPYC).", "relaxations of a reference crystal or molecule in each functional, in our DFT code, 8 runs (1 to 9 atoms): 4 to 70 s each on 8 vCPUs (AMD EPYC).", "a search for forms and paths with the learned potential PET-OMat-S 1.0, which only proposes structures (109 atoms): 1,688 s on 8 vCPUs (AMD EPYC).", "a stretch of the search for the lowest path, which is many r²SCAN relaxations and elastic bands, in our DFT code (109 atoms): 125 s on one H100.", "r²SCAN single points at the full cutoff, on the fine mesh with a search for lower electronic states, and on the coarse mesh, in our DFT code, 4 runs (109 atoms): 31 to 48 s each on one H100.", "single points in PBEsol, RPBE, optB86b-vdW, in our DFT code (109 atoms): 23 s on one H100."]}